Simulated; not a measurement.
{"series": "Thermal ALD from MoF6 and Si2Cl6 and then H2", "what_changes": "the film or its face", "about": "These values are gathered from the members' own records, and the series may have further members that aren't given here. A pair of members is compared in the methods that have both. The methods disagree on it if two put it in opposite orders, each by more than any stated margin, and it's otherwise too close to tell if one is within that margin. Signs are counted likewise. A percentage is null where the mean size is within the margin. Agreement between methods doesn't show that they're right.", "quantities": [{"quantity": "the lowest temperature at which the film grows, limited or not, in K", "methods_and_checks": ["Our own mean-field simulations of thermal ALD on one face of the film, every 25 °C from 50 to 650 °C, with rate constants from plane-wave DFT: rev-vdW-DF2's structures and vibrations, and each functional's single points. Doses are 10 Pa of the precursor for 2 s and 100 Pa of each co-reactant for 10 s. optB88-vdW is close kin to rev-vdW-DF2, and RPBE has no dispersion, which can give a molecule a false barrier to landing. The model has only the film's own surface and buries free carbon only where a quantity says so, so it can miss the decomposition that ends a real window. It assumes that by-products never return, so that an uphill cycle can run, that a dose of Si or B limits itself, and that just one layer of a compound film can react in a cycle, and mixes freely. It also assumes that H and a co-reactant's own species don't crowd the precursor's, though in DFT's layers they do. Many windows rest on that, so a note gives rev-vdW-DF2's value with shared crowding where it differs. Each cycle has its own list of steps, whose choice can change a carbon-bearing precursor's growth hundreds of times, and decide whether there is any. A full layer can jam, since a step's products need their whole size in it, which can give a false lack of growth. Growth can be very sensitive to those sizes: making one residue 7% smaller cut one cycle's a hundredfold, and giving fragments that differ only in H their own sizes, in place of one, moved some onsets by over 200 K, in several functionals alike. Growth counts as the film's where it's near its composition, the precursor doesn't go on depositing with its residues, and no one foreign solid stays favoured, with over one atom a nm² of its foreign elements on the face, through all the doses (in unlimited growth, the precursor's) of the last cycle, or of most of the last ones where they swing. One usually is after some dose, so a real film may be impure. Growth doesn't count as self-limited where a longer dose of the precursor, or of a co-reactant with Al or Zn, was found to raise the deposit steeply, to several layers. All four functionals put every checked deposition from a halide, a carbonyl or RuO4 too far uphill, by about half of its enthalpy's mean size, so a lack of growth, or etching, may be false even where they agree. This model missed our pass mark against published processes (70% of each outcome right, and temperatures within 50 K, better than guessing their median and 75% in order). So did an earlier version, whose cases guided its changes. It ran at its own doses, on flat faces, and is fitted to no case, but wasn't built blind to any. Growth counted, self-limited or not, at any temperature that the paper tried, unless one foreign solid stayed favoured. The figures are rev-vdW-DF2's. Its new cases are too few for a pass. Of 6 processes that grew the metal, it grew it in 3, but all of those are just old cases with one more dose. In 6 that grew an oxide or a nitride, it grew no metal, but nothing else either. For 7 precursors, its temperatures of decomposition were a mean 219 K from the published ones (42% of the absolute temperature; +162 K with its sign), or 120 K (23%; +40 K) if their carbon can become graphite, against 85 K for guessing their median. Many of the published ones are only upper bounds, and one is disputed. On the old cases, which are no test of the changes, it grew the metal in 19 of the 24 that did (RPBE in 4, and rev-vdW-DF2 in 2 if every adsorbate crowds every other), and wrongly in 3 of the 11 that didn't. It was off by 78 K (16%; +58 K) in 18 lowest reported temperatures of growth, against 47 K for guessing, and by 267 K (50%; +255 K) in 8 of decomposition, or 126 K (24%; +37 K) with graphite, against 86 K. Temperatures outside 50 to 650 °C count as those ends, and without graphite 9 of the 15 precursors didn't decompose below 650 °C. Most of the processes that grew the metal burn the ligands of Ru, Rh or Ir, and none confirms the model's growth from a chloride, or of a silicide or an aluminide. The model also missed our pass mark on published processes for Co, Cu, Ni, Pt, W and four nitrides, with no silicide or aluminide among them. They were listed beforehand, but the model was then changed after runs on closely related cycles, and a few weren't calculated. In rev-vdW-DF2 it grew the metal in 13 of 15 that did (7 if every adsorbate crowds every other, and 4 in RPBE), though two of those were only a Cu precursor's own decomposition. The count stayed at 13 until more of nitrogen's steps were added, which made it 14, but that came after these results had been seen, so the gain is no test. It grew the metal in just 2 of 12 more that had been set aside as poorer tests. It grew a conducting nitride in 2 of 10 that did, and only from 450 °C. Of 28 that gave an oxide, another nitride or nothing, it wrongly grew the conductor in 11 (4 with that crowding), and nothing in 14. With O₂ or O₃ as the only co-reactant, all 12 processes of Co, Cu, Ni and W really gave oxides, but it gave the metal in 7. It was off by a mean 122 K (23% of the absolute temperature; +89 K with its sign) in 11 lowest reported temperatures of growth, most of all on the nitrides, against 79 K for guessing their median. In 11 temperatures of decomposition, many only bounds and none on Cu or Ni, it was off by 264 K (51%; +264 K), or 135 K (26%; +84 K) with graphite, against 66 K. Those figures count as 650 °C the 2 that didn't grow below that, and the 7 that didn't decompose (1 with graphite)."], "members": [{"member": "Mo₃Si(110)", "note": "None up to 923 K in rev-vdW-DF2, optB88-vdW and RPBE. MoF4 leaves as fast as its vapour pressure in the model allows at 200 °C in r²SCAN+rVV10. That rate is an upper bound, and the pressure can be several powers of ten off, so any etching, onset or end of growth there is unsure. Near or below the simulated amounts of F*, DFT's layers rebuild the face or react, so their saturation is unsure, and a real face may go on reacting.", "r²SCAN+rVV10": 748.0}, {"member": "Mo₅Si₃(110)", "note": "None up to 923 K in rev-vdW-DF2, r²SCAN+rVV10, optB88-vdW and RPBE. Near or below the simulated amounts of F*, DFT's layers rebuild the face or react, so their saturation is unsure, and a real face may go on reacting."}, {"member": "hexagonal MoSi₂(10-11)", "note": "None up to 923 K in rev-vdW-DF2, r²SCAN+rVV10, optB88-vdW and RPBE. Near or below the simulated amounts of F*, DFT's layers rebuild the face or react, so their saturation is unsure, and a real face may go on reacting."}, {"member": "tetragonal MoSi₂(110)", "note": "Perhaps lower in optB88-vdW. With shared crowding, 373 K. At 250 °C rev-vdW-DF2 favours solid MoF3 after MoF6, by 0.34 eV an atom. The model keeps such atoms on top, for another dose to remove, so a real film may be less pure, or that solid. MoF4 or MoF5 leaves as fast as its vapour pressure in the model allows at 125 °C in rev-vdW-DF2; 50 °C in r²SCAN+rVV10; 50 °C in optB88-vdW. That rate is an upper bound, and the pressure can be several powers of ten off, so any etching, onset or end of growth there is unsure. In rev-vdW-DF2 at 50 to 400 °C a dose converts or removes nearly all of the main solid in the one layer within reach, so with a deeper reach it might go on. Near or below the simulated amounts of F*, DFT's layers rebuild the face or react, so their saturation is unsure, and a real face may go on reacting.", "rev-vdW-DF2": 348.0, "r²SCAN+rVV10": 523.0, "optB88-vdW": 323.0, "RPBE": 373.0}, {"member": "tetragonal MoSi₂(112)", "note": "None up to 923 K in rev-vdW-DF2, r²SCAN+rVV10, optB88-vdW and RPBE. At 200 to 250 °C in rev-vdW-DF2; 300 to 325 °C in r²SCAN+rVV10; 225 to 250 °C in optB88-vdW the cycles don't settle, but swing, and their mean is given. Such swings need the model's uniform layer, and may not be real. Near or below the simulated amounts of F*, DFT's layers rebuild the face or react, so their saturation is unsure, and a real face may go on reacting."}]}, {"quantity": "the width of the film's window of self-limited growth up to 400 °C, in K (25 for each temperature in it)", "methods_and_checks": ["Our own mean-field simulations of thermal ALD on one face of the film, every 25 °C from 50 to 650 °C, with rate constants from plane-wave DFT: rev-vdW-DF2's structures and vibrations, and each functional's single points. Doses are 10 Pa of the precursor for 2 s and 100 Pa of each co-reactant for 10 s. optB88-vdW is close kin to rev-vdW-DF2, and RPBE has no dispersion, which can give a molecule a false barrier to landing. The model has only the film's own surface and buries free carbon only where a quantity says so, so it can miss the decomposition that ends a real window. It assumes that by-products never return, so that an uphill cycle can run, that a dose of Si or B limits itself, and that just one layer of a compound film can react in a cycle, and mixes freely. It also assumes that H and a co-reactant's own species don't crowd the precursor's, though in DFT's layers they do. Many windows rest on that, so a note gives rev-vdW-DF2's value with shared crowding where it differs. Each cycle has its own list of steps, whose choice can change a carbon-bearing precursor's growth hundreds of times, and decide whether there is any. A full layer can jam, since a step's products need their whole size in it, which can give a false lack of growth. Growth can be very sensitive to those sizes: making one residue 7% smaller cut one cycle's a hundredfold, and giving fragments that differ only in H their own sizes, in place of one, moved some onsets by over 200 K, in several functionals alike. Growth counts as the film's where it's near its composition, the precursor doesn't go on depositing with its residues, and no one foreign solid stays favoured, with over one atom a nm² of its foreign elements on the face, through all the doses (in unlimited growth, the precursor's) of the last cycle, or of most of the last ones where they swing. One usually is after some dose, so a real film may be impure. Growth doesn't count as self-limited where a longer dose of the precursor, or of a co-reactant with Al or Zn, was found to raise the deposit steeply, to several layers. All four functionals put every checked deposition from a halide, a carbonyl or RuO4 too far uphill, by about half of its enthalpy's mean size, so a lack of growth, or etching, may be false even where they agree. This model missed our pass mark against published processes (70% of each outcome right, and temperatures within 50 K, better than guessing their median and 75% in order). So did an earlier version, whose cases guided its changes. It ran at its own doses, on flat faces, and is fitted to no case, but wasn't built blind to any. Growth counted, self-limited or not, at any temperature that the paper tried, unless one foreign solid stayed favoured. The figures are rev-vdW-DF2's. Its new cases are too few for a pass. Of 6 processes that grew the metal, it grew it in 3, but all of those are just old cases with one more dose. In 6 that grew an oxide or a nitride, it grew no metal, but nothing else either. For 7 precursors, its temperatures of decomposition were a mean 219 K from the published ones (42% of the absolute temperature; +162 K with its sign), or 120 K (23%; +40 K) if their carbon can become graphite, against 85 K for guessing their median. Many of the published ones are only upper bounds, and one is disputed. On the old cases, which are no test of the changes, it grew the metal in 19 of the 24 that did (RPBE in 4, and rev-vdW-DF2 in 2 if every adsorbate crowds every other), and wrongly in 3 of the 11 that didn't. It was off by 78 K (16%; +58 K) in 18 lowest reported temperatures of growth, against 47 K for guessing, and by 267 K (50%; +255 K) in 8 of decomposition, or 126 K (24%; +37 K) with graphite, against 86 K. Temperatures outside 50 to 650 °C count as those ends, and without graphite 9 of the 15 precursors didn't decompose below 650 °C. Most of the processes that grew the metal burn the ligands of Ru, Rh or Ir, and none confirms the model's growth from a chloride, or of a silicide or an aluminide. The model also missed our pass mark on published processes for Co, Cu, Ni, Pt, W and four nitrides, with no silicide or aluminide among them. They were listed beforehand, but the model was then changed after runs on closely related cycles, and a few weren't calculated. In rev-vdW-DF2 it grew the metal in 13 of 15 that did (7 if every adsorbate crowds every other, and 4 in RPBE), though two of those were only a Cu precursor's own decomposition. The count stayed at 13 until more of nitrogen's steps were added, which made it 14, but that came after these results had been seen, so the gain is no test. It grew the metal in just 2 of 12 more that had been set aside as poorer tests. It grew a conducting nitride in 2 of 10 that did, and only from 450 °C. Of 28 that gave an oxide, another nitride or nothing, it wrongly grew the conductor in 11 (4 with that crowding), and nothing in 14. With O₂ or O₃ as the only co-reactant, all 12 processes of Co, Cu, Ni and W really gave oxides, but it gave the metal in 7. It was off by a mean 122 K (23% of the absolute temperature; +89 K with its sign) in 11 lowest reported temperatures of growth, most of all on the nitrides, against 79 K for guessing their median. In 11 temperatures of decomposition, many only bounds and none on Cu or Ni, it was off by 264 K (51%; +264 K), or 135 K (26%; +84 K) with graphite, against 66 K. Those figures count as 650 °C the 2 that didn't grow below that, and the 7 that didn't decompose (1 with graphite)."], "members": [{"member": "Mo₃Si(110)", "note": "MoF4 leaves as fast as its vapour pressure in the model allows at 200 °C in r²SCAN+rVV10. That rate is an upper bound, and the pressure can be several powers of ten off, so any etching, onset or end of growth there is unsure. Near or below the simulated amounts of F*, DFT's layers rebuild the face or react, so their saturation is unsure, and a real face may go on reacting.", "rev-vdW-DF2": 0.0, "r²SCAN+rVV10": 0.0, "optB88-vdW": 0.0, "RPBE": 0.0}, {"member": "Mo₅Si₃(110)", "note": "Near or below the simulated amounts of F*, DFT's layers rebuild the face or react, so their saturation is unsure, and a real face may go on reacting.", "rev-vdW-DF2": 0.0, "r²SCAN+rVV10": 0.0, "optB88-vdW": 0.0, "RPBE": 0.0}, {"member": "hexagonal MoSi₂(10-11)", "note": "Near or below the simulated amounts of F*, DFT's layers rebuild the face or react, so their saturation is unsure, and a real face may go on reacting.", "rev-vdW-DF2": 0.0, "r²SCAN+rVV10": 0.0, "optB88-vdW": 0.0, "RPBE": 0.0}, {"member": "tetragonal MoSi₂(110)", "note": "With shared crowding, 175 K. At 250 °C rev-vdW-DF2 favours solid MoF3 after MoF6, by 0.34 eV an atom. The model keeps such atoms on top, for another dose to remove, so a real film may be less pure, or that solid. MoF4 or MoF5 leaves as fast as its vapour pressure in the model allows at 125 °C in rev-vdW-DF2; 50 °C in r²SCAN+rVV10; 50 °C in optB88-vdW. That rate is an upper bound, and the pressure can be several powers of ten off, so any etching, onset or end of growth there is unsure. In rev-vdW-DF2 at 50 to 400 °C a dose converts or removes nearly all of the main solid in the one layer within reach, so with a deeper reach it might go on. Near or below the simulated amounts of F*, DFT's layers rebuild the face or react, so their saturation is unsure, and a real face may go on reacting.", "r²SCAN+rVV10": 175.0}, {"member": "tetragonal MoSi₂(112)", "note": "At 200 to 250 °C in rev-vdW-DF2; 300 to 325 °C in r²SCAN+rVV10; 225 to 250 °C in optB88-vdW the cycles don't settle, but swing, and their mean is given. Such swings need the model's uniform layer, and may not be real. Near or below the simulated amounts of F*, DFT's layers rebuild the face or react, so their saturation is unsure, and a real face may go on reacting.", "rev-vdW-DF2": 0.0, "r²SCAN+rVV10": 0.0, "optB88-vdW": 0.0, "RPBE": 0.0}]}]}